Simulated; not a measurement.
{"formula": "Zr4C2Te", "space_group": "R-3m", "property": "orbital make-up of the electronic states", "method": {"name": "r²SCAN, with Löwdin's projections of the states", "program": "our DFT code", "known_error": "In our tests on 61 crystals, our DFT code and VASP agreed within 0.05 eV on a centre and 1 point on a share nine times in ten, but another choice of orbitals often changes a share by 10 to 60% of itself, and typically moves a centre by 0.1 eV, or by 0.3 for an early metal's d and 0.7 for a metal's p."}, "notes": ["Our DFT code projects the states on free atoms' orbitals, made orthogonal by Löwdin's method, and our own script averages over energy, so counts and shares are approximate.", "A shell's centre is the mean energy of the middle 80% of its filled states, over all its element's atoms, and its marks are the means around their 10% and 90% points. Its count includes its share of the bonds, so a formally empty shell has one too.", "Energies are from the Fermi level, and states are counted down to −17 eV. A shell may have gaps between its marks, so its centre is a mean and needn't be a level. Weight in a distant band can pull a mark far out, and the centre too.", "Densities of states are of both spins, and are converged to about 5%, except beside narrow peaks and in dips. Those at the Fermi level are averaged over about 0.1 eV, so beside a steep edge they take in its tail.", "The rest of the states lies in shells that aren't named, such as most elements' outer s, or in no orbital, as between the atoms. Most metals' empty p shells aren't projected on, so their neighbours' counts and shares take in part of that weight.", "These states are calculated without spin–orbit coupling, which would split Te 5p."], "caution": "The crystal's structure or ground state is in some doubt; see the notes after the results.", "structure": {"cell": {"a": 3.464, "c": 36.342}, "sites": [["Zr", "6c", 0, 0, 0.1277], ["Zr", "6c", 0, 0, 0.2724], ["C", "6c", 0, 0, 0.4263], ["Te", "3a", 0, 0, 0]], "relaxed_in": "r²SCAN", "starting_structure": "a guess, made by putting other elements into a known structure and scaling its cell"}, "values": {"filled_shells": {"Zr 4d": {"electrons_per_atom": 2.9, "centre_eV": null, "lower_mark_eV": null, "upper_mark_eV": -0.5}, "C 2p": {"electrons_per_atom": 3.3, "centre_eV": -3.31, "lower_mark_eV": -4.5, "upper_mark_eV": -2.3}, "Te 5s": {"electrons_per_atom": 1.7, "centre_eV": -12.49, "lower_mark_eV": -13.7, "upper_mark_eV": -9.5}, "Te 5p": {"electrons_per_atom": 4.4, "centre_eV": -4.11, "lower_mark_eV": null, "upper_mark_eV": -1.3}}, "states_at_the_fermi_level_per_eV_per_atom": 0.35, "mean_states_per_eV_per_atom_in_ranges_from_the_fermi_level": {"−1.5 to 0 eV": 0.6, "−0.3 to 0 eV": 0.33, "0 to 0.3 eV": 0.36, "0 to 1.5 eV": 0.54}, "shares_at_the_fermi_level_percent": {"Zr 4d": 77, "C 2p": 7, "Te 5p": 7, "the rest": 8}, "states_at_the_fermi_level_per_eV_per_atom_of_its_element": {"Zr 4d": 0.47, "C 2p": 0.085, "Te 5s": 0.007, "Te 5p": 0.17}}, "ground_state": {"method": "r²SCAN", "program": "our DFT code", "energy_above_hull_meV_per_atom": 104, "magnetic_order": "ferromagnetic", "kind_of_order_is_decided_in_this_method": false}, "notes_on_the_results": {"notes": ["Part of Zr 4d lies far down, among the s bands, which pull its lower mark down to −7.5 eV, and can pull its centre too, which comes out at −2.55 eV, so neither is given as a value.", "Part of Te 5p lies far down, among the s bands, which pull its lower mark down to −6.2 eV, so that isn't given as a value.", "Within 1.5 eV of the Fermi level the density of states, per eV and atom and averaged over about 0.1 eV, is highest (0.89) at −0.80 eV. It stays above half of that from −1.48 to −0.43 eV. Within 1.5 eV of the Fermi level it is lowest (0.26) at +1.45 eV.", "The remaining notes are on the crystal's structure and ground state.", "The magnetic order is undecided, since a rougher run with opposed spins, which are slight within the atomic spheres, ended near or below parallel spins and wasn't followed up. DFT often gives a metal weak moments that the real one lacks, so this one's may not be real."]}, "run_times": {"this_property": ["Our DFT code, r²SCAN single point with density of states, 2 runs (7 atoms, 22×22×22 k-mesh for the density of states, spin-polarised): 83 s (12×12×12 k-mesh) and 2.4 min (18×18×18 k-mesh) on 16 vCPUs (AMD EPYC)."]}}